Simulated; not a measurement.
{"material": "I4₁/amd Sn(101) on C2/c Y₂SiO₅(20-1)", "family": "metals on semiconductors and insulators", "design": {"substrate": "Y2SiO5", "film": "Sn", "fit": 1}, "method": "One abrupt interface between two stoichiometric slabs in vacuum, at 0 K, with the film strained to the substrate. Indices are on the axes of each space group's standard setting. Each crystal was relaxed beforehand in r²SCAN+rVV10 in VASP. The learned potential PET-MAD ranked its faces and endings, and with D3 chose the arrangement, and but for magnetic metals and some other magnets set the film's thinning and inner displacements and each slab's far face, which DFT holds as they are. r²SCAN+rVV10 in our DFT code (PAW, 480 eV, dipole correction) relaxed up to 6 Å on each side of the interface, and the same atoms of each slab alone, for up to three pairs of endings. The values are those of the pair with the highest work of separation less the cost of its two cuts, which is the potential's less what the bare slabs gain in DFT. Band edges are those of the unstrained bulk crystals in HSE06, plus any spin–orbit shift from r²SCAN in VASP, lined up by the atoms' potentials in each slab's middle, and followed to the interface along any field there.", "check_against_measurements": {"summary": "The barriers were compared with published measurements on 249 pairs, whatever face was measured and with a pair's two barriers related by its measured gap, and were 0.45 eV off for electrons and 0.53 for holes (root mean square), with the largest misses on wide gaps. Their differences between two substrates under one metal beat predicting none, though for electrons only narrowly without the gaps of over 5 eV, but those between two metals on one substrate didn't: they were 0.44 eV off against 0.38, though 70% of those measured at 0.2 eV or more had the right sign. The works were compared with those of 62 pairs, mostly from liquid drops on ceramics or glass and then raised by 28% (the median by which the solid metals' calculated surface energies exceed their liquids' measured surface tensions), and were 0.76 J/m² too high on average, most of all on nitrides, SiC and diamond, and their differences were worse than predicting none (1.04 against 0.54 J/m²). The dipole is unchecked. Where two metals' barriers were calculated to differ by 0.65 eV or more, the measured difference was typically a third of that, so a ranking of metals is the calculation's, and may not hold in real contacts. The 25 electron barriers that were calculated at 0.6 eV or less, with 1.5 eV or more for holes, were 0.5 eV too low on average. About a fifth of the library was added after this comparison: most of its magnets, ordered alloys and semimetals, every crystal of over 24 atoms, and those with Pr, Nd or a noble gas. Eleven electron barriers with those metals, seven of them Cr's, were then 0.77 eV off, or 0.43 without Cr on BN, which was 2.2 eV too low. Three more were stopped unfinished.", "properties": {"electron barrier": {"bar": "missed, with an error in a change of substrate of 0.63 eV, against a bar of 0.40 and 1.31 for predicting no change", "least_change_taken_as_resolved": "0.65 eV"}, "hole barrier": {"bar": "missed, with an error in a change of substrate of 0.80 eV, against a bar of 0.40 and 1.71 for predicting no change", "least_change_taken_as_resolved": "0.8 eV"}}, "failed": {"a barrier's change between two metals on one substrate": "an error of 0.44 eV, against a bar of 0.40 and 0.38 for predicting no change", "work of separation": "an error in a change of 1.04 J/m², against a bar of 0.45 and 0.54 for predicting no change"}}, "known_limit": "Against measurements of liquid metals on crystals with a gap, this method's works of separation did worse than predicting no change. They are those of ideal, clean faces, and can be many times the measured ones, above all on diamond, SiC and nitrides. Our DFT code often warns that a k-mesh, which is shifted off Γ, lacks the crystal's symmetry. For 107 bulk crystals with that warning, the HSE06 gaps were within 0.1 eV of VASP's. Its effect on the slabs is untested.", "warnings": ["Only those faces of Y₂SiO₅ that have small cells were tried, so it may have one of lower energy.", "Nothing tests how far the two crystals would react in time, or whether this interface could be grown. Other faces, endings or oxygen contents can give very different values."], "substrate": {"formula": "Y2SiO5", "space_group": "C2/c", "lattice_lengths_A": [14.412, 6.704, 10.377], "face": "(20-1)", "cells_in_the_ending": 1, "outer_planes_before_relaxing": "O, YO at 1.0 Å, YSiO₂ at 1.5 Å, O at 1.6 Å", "on_the_relaxed_bare_face": "each element's outermost atom lies at a depth of 0.0 Å for O, 0.9 Å for Y and 1.1 Å for Si", "hse06_gap_eV": 6.56, "r2scan_rvv10_gap_without_spin_orbit_coupling_eV": 5.42, "spin_orbit_coupling_included": true, "bare_ionisation_energy_eV": 7.45, "bare_electron_affinity_eV": 0.89}, "film": {"formula": "Sn", "space_group": "I4_1/amd", "lattice_lengths_A": [5.836, 5.836, 3.185], "face": "(101)", "cells_in_the_ending": 1, "outer_planes_before_relaxing": "Sn, Sn at 0.7 Å, Sn at 2.8 Å", "note": "The lattice lengths are the unstrained crystal's, and the bare levels the strained film's.", "bare_work_function_eV": 4.08}, "fit": "3 cells of Sn(101) on 1 of Y₂SiO₅(20-1), with [10-1] along [010], in 59.9 Å² and 126 atoms; the film is strained by +2.1% and +0.8% in the plane and −1.0% along its normal", "values": {"electron_barrier_eV": 2.17, "hole_barrier_eV": 4.39, "work_of_separation_J_per_m2": 0.63, "shortest_distance_across_A": 2.1, "interface_dipole_eV": 1.02}, "standard_errors": {}, "definitions": {"electron_barrier_eV": "The substrate's conduction edge less the Fermi level.", "hole_barrier_eV": "The Fermi level less the substrate's valence edge.", "work_of_separation_J_per_m2": "The energy to part the interface into two relaxed slabs, with the film still strained.", "shortest_distance_across_A": "The shortest distance between an atom of the substrate and one of the film.", "interface_dipole_eV": "How far joining raises the film's levels against the substrate's, from where a common vacuum level puts them."}, "search": ["the learned potential PET-MAD, with D3's dispersion, relaxed 32 placings, and has a work of separation of 0.66 J/m² for this one", "Y₂SiO₅ ends, before relaxing and in one cell of its face, in O, YO at 1.0 Å, YSiO₂ at 1.5 Å, O at 1.6 Å", "Sn ends, before relaxing and in one cell of its face, in Sn, Sn at 0.7 Å, Sn at 2.8 Å"], "other_endings": [], "bonding": "shortest distance across 2.10 Å (Sn–O, the film's atom first); contacts within 1.17 times their covalent radii and 0.7 Å of both atoms' shortest: Sn–O 3.3 per nm² at 2.10–2.23 Å, Sn–Y 6.7 per nm² at 3.24–3.62 Å", "structure": {"cell_A": [[6.704, 0.0, 0.0], [-3.352, 8.938, 0.0], [0.0, 0.0, 48.0]], "symbols": "O O Y O Si Y O O O O Y Si O Y O O O O Y O Si Y O O O O Y Si O Y O O O O Y O Si Y O O O O Y Si O Y O O O O Y O Si Y O O O O Y Si O Y O O O O Y O Si Y O O O O Y Si O Y O O O O Y O Si Y O O O O Y Si O Y O O Sn Sn Sn Sn Sn Sn Sn Sn Sn Sn Sn Sn Sn Sn Sn Sn Sn Sn Sn Sn Sn Sn Sn Sn Sn Sn Sn Sn Sn Sn", "substrate_atoms": 96, "positions_from_the_learned_potential_A": [[3.13, 0.92, 7.15], [0.35, 5.81, 7.7], [-1.75, 5.24, 8.09], [-1.77, 7.51, 8.11], [2.76, 1.95, 8.3], [0.36, 7.99, 8.28], [2.53, 8.72, 8.53], [3.58, 3.39, 8.18], [3.18, 6.13, 9.12], [3.43, 1.19, 9.63], [5.62, 1.94, 9.17], [3.66, 7.71, 9.1], [1.22, 2.35, 8.77], [1.45, 4.76, 9.26], [-0.76, 4.15, 9.64], [0.81, 6.86, 10.25], [-2.51, 8.21, 10.54], [-0.61, 1.83, 11.2], [1.71, 1.26, 11.35], [1.45, 3.86, 11.53], [0.59, 7.22, 11.81], [-0.81, 4.04, 11.87], [3.84, 4.97, 11.97], [-0.07, 8.68, 12.08], [3.36, 2.42, 12.43], [-0.44, 6.15, 12.46], [-2.5, 7.12, 12.55], [2.74, 3.92, 12.56], [1.94, 7.29, 12.76], [5.06, 0.92, 12.95], [0.65, 0.38, 13.16], [-0.98, 2.97, 13.82], [2.37, 4.36, 14.07], [4.0, 6.96, 14.74], [1.71, 6.41, 14.94], [5.29, 0.04, 15.14], [-0.61, 3.41, 15.33], [0.85, 0.22, 15.35], [2.91, 1.18, 15.44], [0.01, 4.91, 15.47], [-0.01, 7.56, 15.97], [0.44, 2.36, 16.0], [2.5, 3.32, 16.09], [3.96, 0.13, 16.1], [4.77, 3.5, 16.3], [-1.71, 6.06, 16.49], [2.7, 5.52, 16.7], [-2.37, 8.11, 17.36], [4.33, 0.57, 17.61], [2.7, 3.16, 18.28], [4.99, 2.62, 18.48], [-1.94, 5.18, 18.68], [-2.74, 8.55, 18.87], [2.5, 5.36, 18.89], [0.44, 6.33, 18.97], [-0.01, 1.12, 19.0], [0.01, 3.77, 19.51], [2.91, 7.5, 19.54], [0.85, 8.47, 19.63], [-0.61, 5.27, 19.64], [-1.41, 8.64, 19.84], [1.71, 2.27, 20.03], [4.0, 1.73, 20.24], [2.37, 4.32, 20.9], [-0.98, 5.71, 21.15], [0.65, 8.31, 21.82], [-1.64, 7.76, 22.02], [1.94, 1.39, 22.22], [2.74, 4.75, 22.4], [4.21, 1.57, 22.41], [-0.43, 2.53, 22.56], [3.38, 6.24, 22.56], [3.34, 8.91, 23.03], [3.79, 3.7, 23.09], [-0.85, 4.67, 23.15], [0.62, 1.47, 23.2], [1.42, 4.84, 23.37], [1.66, 7.42, 23.55], [-0.64, 6.86, 23.79], [4.31, 0.5, 24.41], [0.98, 1.87, 24.72], [-0.61, 4.53, 25.38], [1.69, 3.98, 25.53], [1.43, 6.47, 25.76], [3.96, 0.97, 25.91], [-0.87, 6.74, 25.91], [3.77, 7.71, 25.95], [3.32, 2.47, 26.03], [3.52, 5.16, 26.48], [-0.47, 8.86, 26.53], [0.81, 0.87, 26.73], [2.79, 6.62, 26.67], [5.33, 1.19, 26.77], [5.08, 3.5, 27.0], [0.66, 3.07, 27.32], [2.51, 7.05, 28.17], [1.24, 6.48, 40.85], [4.21, 6.48, 40.57], [-0.47, 6.48, 38.29], [2.6, 6.47, 37.9], [-2.0, 6.47, 35.61], [0.98, 6.47, 34.96], [2.85, 6.48, 32.6], [-0.93, 6.47, 32.28], [1.58, 6.38, 29.89], [-1.29, 6.36, 29.28], [4.59, 3.5, 40.85], [0.85, 3.5, 40.57], [2.89, 3.5, 38.29], [-0.75, 3.5, 37.9], [1.35, 3.49, 35.61], [4.33, 3.49, 34.96], [-0.35, 3.53, 32.74], [2.66, 3.5, 32.45], [4.72, 3.54, 30.2], [1.05, 3.36, 29.44], [1.24, 0.52, 40.85], [4.21, 0.52, 40.57], [6.24, 0.52, 38.29], [2.6, 0.52, 37.9], [4.7, 0.51, 35.61], [0.98, 0.51, 34.96], [2.99, 0.49, 32.63], [6.11, 0.53, 32.32], [1.29, 0.37, 30.01], [4.32, 0.57, 29.8]], "relaxed_positions_A": [[3.13, 0.92, 7.15], [0.35, 5.81, 7.7], [-1.75, 5.24, 8.09], [-1.77, 7.51, 8.11], [2.76, 1.95, 8.3], [0.36, 7.99, 8.28], [2.53, 8.72, 8.53], [3.58, 3.39, 8.18], [3.18, 6.13, 9.12], [3.43, 1.19, 9.63], [5.62, 1.94, 9.17], [3.66, 7.71, 9.1], [1.22, 2.35, 8.77], [1.45, 4.76, 9.26], [-0.76, 4.15, 9.64], [0.81, 6.86, 10.25], [-2.51, 8.21, 10.54], [-0.61, 1.83, 11.2], [1.71, 1.26, 11.35], [1.45, 3.86, 11.53], [0.59, 7.22, 11.81], [-0.81, 4.04, 11.87], [3.84, 4.97, 11.97], [-0.07, 8.68, 12.08], [3.36, 2.42, 12.43], [-0.44, 6.15, 12.46], [-2.5, 7.12, 12.55], [2.74, 3.92, 12.56], [1.94, 7.29, 12.76], [5.06, 0.92, 12.95], [0.65, 0.38, 13.16], [-0.98, 2.97, 13.82], [2.37, 4.36, 14.07], [4.0, 6.96, 14.74], [1.71, 6.41, 14.94], [5.29, 0.04, 15.14], [-0.61, 3.41, 15.33], [0.85, 0.22, 15.35], [2.91, 1.18, 15.44], [0.01, 4.91, 15.47], [-0.01, 7.56, 15.97], [0.44, 2.36, 16.0], [2.5, 3.32, 16.09], [3.96, 0.13, 16.1], [4.77, 3.5, 16.3], [-1.71, 6.06, 16.49], [2.7, 5.52, 16.7], [-2.37, 8.11, 17.36], [4.33, 0.57, 17.61], [2.7, 3.16, 18.28], [4.99, 2.62, 18.48], [-1.94, 5.18, 18.68], [-2.74, 8.55, 18.87], [2.5, 5.36, 18.89], [0.44, 6.33, 18.97], [-0.01, 1.12, 19.0], [0.01, 3.77, 19.51], [2.91, 7.5, 19.54], [0.85, 8.47, 19.63], [-0.61, 5.27, 19.64], [-1.41, 8.64, 19.84], [1.71, 2.27, 20.03], [4.0, 1.73, 20.24], [2.37, 4.32, 20.9], [-0.98, 5.71, 21.15], [0.65, 8.31, 21.82], [-1.64, 7.76, 22.02], [1.94, 1.39, 22.22], [2.75, 4.75, 22.41], [4.21, 1.56, 22.42], [-0.43, 2.54, 22.52], [3.37, 6.26, 22.55], [3.33, 8.93, 23.01], [3.8, 3.7, 23.07], [-0.84, 4.66, 23.15], [0.61, 1.48, 23.18], [1.42, 4.83, 23.38], [1.66, 7.43, 23.58], [-0.64, 6.86, 23.76], [4.28, 0.51, 24.41], [0.94, 1.89, 24.71], [-0.64, 4.54, 25.37], [1.64, 3.99, 25.56], [1.37, 6.47, 25.77], [3.91, 0.98, 25.91], [-0.92, 6.75, 25.89], [3.71, 7.72, 25.85], [3.28, 2.49, 26.02], [3.47, 5.18, 26.48], [-0.53, 8.88, 26.52], [0.74, 0.87, 26.72], [2.75, 6.65, 26.65], [5.28, 1.21, 26.78], [5.05, 3.52, 27.01], [0.61, 3.07, 27.32], [2.55, 7.14, 28.14], [1.15, 6.43, 40.84], [4.11, 6.43, 40.56], [-0.56, 6.43, 38.28], [2.51, 6.43, 37.89], [-2.09, 6.42, 35.6], [0.88, 6.42, 34.96], [2.89, 6.43, 32.69], [-0.88, 6.4, 32.26], [1.67, 6.4, 29.9], [-1.23, 6.31, 29.28], [4.5, 3.45, 40.84], [0.76, 3.45, 40.56], [2.79, 3.45, 38.28], [-0.85, 3.45, 37.89], [1.26, 3.44, 35.6], [4.24, 3.44, 34.96], [-0.31, 3.45, 32.8], [2.66, 3.45, 32.37], [4.78, 3.47, 30.24], [1.05, 3.31, 29.49], [1.15, 0.47, 40.84], [4.11, 0.47, 40.56], [6.15, 0.47, 38.28], [2.51, 0.47, 37.89], [4.61, 0.46, 35.6], [0.88, 0.46, 34.96], [2.99, 0.44, 32.74], [6.15, 0.47, 32.28], [1.36, 0.28, 30.03], [4.31, 0.52, 29.91]], "largest_force_eV_per_A": 0.058}, "run_times": ["structure search with the learned potential PET-MAD and D3 (126 atoms): 381 s on 16 vCPUs (AMD EPYC).", "r²SCAN+rVV10 potentials and edges of a bulk crystal in our DFT code (32 atoms): 22 s on 16 vCPUs (Intel Xeon).", "HSE06 band edges of a bulk crystal in our DFT code (32 atoms): 7 s on 60 vCPUs (AMD EPYC).", "r²SCAN+rVV10 relaxation of a slab in our DFT code, 3 runs (30 to 126 atoms): 45 to 428 s each on 16 vCPUs (AMD EPYC, Intel Xeon).", "r²SCAN+rVV10 single point of a slab in our DFT code, 3 runs (30 to 126 atoms): 38 to 328 s each on 16 vCPUs (Intel Xeon)."]}